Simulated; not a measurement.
{"subject": "Diffusion of Cu's own atoms along the coincidence interface of Cu(111) with O-terminated α-Al2O3(0001)", "series": ["Solutes and the host's own atoms diffusing along the coincidence interface of Cu(111) with O-terminated α-Al2O3(0001), in which the moving element changes", "Diffusion of the host's own atoms along interfaces of Cu (fcc), in which the liner or cap changes"], "method": "Plane-wave PAW r²SCAN, at a cutoff of 540 eV, with no spin–orbit coupling, zero-point energy, tunnelling or entropy. The periodic cell has 546 sites and one defect, 15.8 Å from its images. Its size is fixed, as are the atoms at its second interface, 13.9 Å away through the Cu and 10.3 Å on the other side. The perfect crystal's cell has 108 sites, and meshes that are about as dense. A learned potential proposed the defect's forms and the hops between them, some of several atoms at once, from 4.5 Å into the Cu, where heights are negative, to 1.0 Å beyond the interface. An optimiser of ours then relaxed on r²SCAN's forces the forms that might be lowest, and the forms and saddles of the lowest routes, aiming at 0.03 eV/Å, on 2 k-points and with a Gaussian smearing of 0.25 eV. Those runs had no spin. Hops in which atoms pass from site to site in a ring round the cell were left out. Each relaxed hop was traced from end to end, in steps that move no atom by more than about 1 Å, so a short one may have no points but its ends and its top. No frequencies were calculated. Each energy is a single point on 12 k-points, with a search for lower electronic states, extrapolated from a smearing of 0.15 eV. There the program solves a few k-points and interpolates to the rest, and the search's trials take a coarser mesh. The other methods are such single points on r²SCAN's deciding structures, on 12 k-points, scaled to their own volume of Cu: PBEsol (510 eV, lengths × 0.9964) and RPBE (510 eV, lengths × 1.0269). Lengths, charges and moments are r²SCAN's. A route is a chain of hops that carries the defect on without end, at least partly along the named direction, and its migration barrier is its highest point over that defect's lowest form. An activation energy adds the cost of forming that defect, with the host's atoms taken from or given to the perfect crystal.", "known_errors": "In random cases without a gap, a second search, twice as hard and on another potential, changed the easiest direction's value by 0.03 eV on average (2% of the mean value), and by over 0.1 eV in 4 of 32, and the other direction's by 0.02 eV on average (1% of the mean value), and by over 0.1 eV in 3 of 32. In tests, mostly of metals' grain boundaries, a new search in a cell of about twice the area changed the easiest direction's value by 0.15 eV on average (8% of the mean value), and by over 0.1 eV in 7 of 12, and the other direction's by 0.13 eV on average (6% of the mean value), and by over 0.1 eV in 3 of 11. One ordered boundary or interface at 0 K isn't a real one, which is more disordered and has many routes.", "lab_check": "This sort missed its lab check, of activation energies along wires' interfaces. Differences between liners or caps were off by 0.39 eV, or 128% of their measured size. Real liners and caps are often amorphous, and ours are crystals.", "clean_interface": {"method": "r²SCAN", "surface_cells_of_wire_and_partner": [13, 4], "angle_between_their_shortest_lattice_vectors_deg": 13.9, "wire_strain_percent": 0, "partner_principal_strains_percent": [-4.2, -4.2], "wire_thickness_A": 13.9, "partner_thickness_A": 10.4, "wire_atoms_in_a_full_layer": 13, "wire_atoms_added_at_the_interface": -1, "wires_outer_layers": [{"atoms": 12, "spacing_from_the_partners_first_layer_A": 1.38}], "pairs_across_the_interface": {"Cu-Al": {"shortest_A": 2.83, "within_3.04_A": {"pairs_per_nm2": 25.0, "mean_A": 2.91}}, "Cu-O": {"shortest_A": 1.97, "within_2.38_A": {"pairs_per_nm2": 50.0, "mean_A": 2.06}}}, "work_of_parting_one_layer_within_the_wire_J_m2": 3.16, "found_by": "learned potentials' searches over translations and the number of the wire's atoms, with the lowest forms relaxed in r²SCAN. The orientation and termination were chosen, and the interface was kept sharp."}, "doubts": ["This cell has three times the area of our usual one for this interface, in which a defect can join its own image, so other movers' values in that one aren't strictly comparable.", "Some of these results are doubtful; see the notes after them."], "in_the_perfect_crystal": [{"defect": "the Cu vacancy", "searched": {"PET-MAD": {"starts": 5, "forms": 1, "paths": 1}, "r²SCAN": {"forms": 1, "paths": 1}}, "forms": [{"form": "A", "emptiest_Cu_site_before_it_was_emptied": {"neighbours_A": {"Cu": [2.53, 2.53, 2.53, 2.53, 2.53, 2.53, 2.53, 2.53, 2.53, 2.53, 2.53, 2.53]}, "next_atom_beyond_those_A": 3.58, "Voronoi_volume_A3": 11.4}, "nearest_atom_to_that_site_now_A": 2.5, "over_the_lowest_form_eV": {"r²SCAN": 0.0}}], "formation_energy_eV": {"r²SCAN": 1.16, "PBEsol": 1.26, "RPBE": 1.01}, "main_hops": [{"hop": 1, "between_forms": ["A", "A"], "atoms_that_move_A": [["Cu", 2.47]], "Cu_at_the_top": {"neighbours_A": {"Cu": [2.34, 2.34, 2.34, 2.34, 2.71, 2.72, 2.72, 2.72]}, "next_atom_beyond_those_A": 3.31, "Voronoi_volume_A3": 14.4, "Bader_charge_e": 0.08}, "top_over_its_two_ends_eV": {"r²SCAN": [0.8, 0.8]}, "top_over_the_lowest_form_eV": {"r²SCAN": 0.8}}], "lowest_route_in_any_direction": {"hops_in_a_repeat": 1, "repeat_A": 2.53, "highest_hop": 1, "migration_barrier_eV": {"r²SCAN": 0.8, "PBEsol": 0.81, "RPBE": 0.69}}}, {"defect": "the Cu interstitial", "searched": {"PET-MAD": {"starts": 36, "forms": 2, "paths": 381}, "r²SCAN": {"forms": 1, "paths": 1, "further_tops_looked_at": 4}}, "forms": [{"form": "A", "Cu_atom_farthest_off_a_site": {"neighbours_A": {"Cu": [2.1, 2.23, 2.23, 2.23, 2.23, 2.5, 2.64, 2.64, 2.64, 2.64]}, "next_atom_beyond_those_A": 3.61, "Voronoi_volume_A3": 10.1, "from_the_nearest_Cu_site_A": 1.05, "Bader_charge_e": -0.12}, "host_atoms_well_off_their_sites": 2, "over_the_lowest_form_eV": {"r²SCAN": 0.0}}], "formation_energy_eV": {"r²SCAN": 3.5, "PBEsol": 3.63, "RPBE": 3.05}, "main_hops": [{"hop": 1, "between_forms": ["A", "A"], "atoms_that_move_A": [["Cu", 1.7], ["Cu", 1.7], ["Cu", 1.02], ["Cu", 1.01]], "Cu_at_the_top": {"neighbours_A": {"Cu": [2.13, 2.14, 2.21, 2.21, 2.32, 2.32, 2.59, 2.59]}, "next_atom_beyond_those_A": 3.11, "Voronoi_volume_A3": 10.1, "Bader_charge_e": -0.12}, "top_over_its_two_ends_eV": {"r²SCAN": [0.13, 0.13]}, "top_over_the_lowest_form_eV": {"r²SCAN": 0.13}}], "lowest_route_in_any_direction": {"hops_in_a_repeat": 2, "repeat_A": 7.15, "highest_hop": 1, "migration_barrier_eV": {"r²SCAN": 0.13, "PBEsol": 0.14, "RPBE": 0.12}}}], "at_the_interface": [{"defect": "the Cu vacancy", "searched": {"PET-MAD": {"starts": 57, "forms": 23, "paths": 115}, "r²SCAN": {"forms": 8, "paths": 5, "further_tops_looked_at": 6}}, "forms": [{"form": "A", "emptiest_Cu_site_before_it_was_emptied": {"height_A": -0.66, "neighbours_A": {"O": [2.02, 2.02, 2.07]}, "next_atom_beyond_those_A": 2.34, "Voronoi_volume_A3": 10.6}, "nearest_atom_to_that_site_now_A": 1.98, "over_the_lowest_form_eV": {"r²SCAN": 0.0}}, {"form": "B", "emptiest_Cu_site_before_it_was_emptied": {"height_A": -0.72, "neighbours_A": {"O": [1.97, 2.05, 2.22], "Cu": [2.36, 2.5]}, "next_atom_beyond_those_A": 2.53, "Voronoi_volume_A3": 10.4}, "nearest_atom_to_that_site_now_A": 1.95, "over_the_lowest_form_eV": {"r²SCAN": 0.11}}, {"form": "C", "emptiest_Cu_site_before_it_was_emptied": {"height_A": -0.72, "neighbours_A": {"O": [1.97, 2.05, 2.22], "Cu": [2.36, 2.5]}, "next_atom_beyond_those_A": 2.53, "Voronoi_volume_A3": 10.4}, "nearest_atom_to_that_site_now_A": 1.95, "over_the_lowest_form_eV": {"r²SCAN": 0.11}}, {"form": "D", "emptiest_Cu_site_before_it_was_emptied": {"height_A": -0.72, "neighbours_A": {"O": [1.97, 2.05, 2.22], "Cu": [2.36, 2.5]}, "next_atom_beyond_those_A": 2.53, "Voronoi_volume_A3": 10.4}, "nearest_atom_to_that_site_now_A": 1.95, "over_the_lowest_form_eV": {"r²SCAN": 0.11}}, {"form": "E", "emptiest_Cu_site_before_it_was_emptied": {"height_A": -0.7, "neighbours_A": {"O": [2.03, 2.06, 2.11]}, "next_atom_beyond_those_A": 2.41, "Voronoi_volume_A3": 10.2}, "nearest_atom_to_that_site_now_A": 2.05, "over_the_lowest_form_eV": {"r²SCAN": 0.31}}, {"form": "F", "emptiest_Cu_site_before_it_was_emptied": {"height_A": -0.7, "neighbours_A": {"O": [2.03, 2.06, 2.11]}, "next_atom_beyond_those_A": 2.41, "Voronoi_volume_A3": 10.2}, "nearest_atom_to_that_site_now_A": 2.05, "over_the_lowest_form_eV": {"r²SCAN": 0.31}}], "formation_energy_eV": {"r²SCAN": 0.62, "PBEsol": 0.57, "RPBE": 0.4}, "main_hops": [{"hop": 1, "between_forms": ["A", "B"], "atoms_that_move_A": [["Cu", 2.44]], "Cu_at_the_top": {"height_A": -0.76, "neighbours_A": {"O": [1.88, 2.0]}, "next_atom_beyond_those_A": 2.3, "Voronoi_volume_A3": 11.7, "Bader_charge_e": 0.61, "moment_muB": 0.24}, "top_over_its_two_ends_eV": {"r²SCAN": [0.42, 0.31]}, "top_over_the_lowest_form_eV": {"r²SCAN": 0.42}}, {"hop": 2, "between_forms": ["E", "B"], "atoms_that_move_A": [["Cu", 2.18]], "Cu_at_the_top": {"height_A": -0.76, "neighbours_A": {"O": [1.88, 2.12, 2.13], "Cu": [2.32, 2.35]}, "next_atom_beyond_those_A": 2.51, "Voronoi_volume_A3": 11.3, "Bader_charge_e": 0.62, "moment_muB": 0.22}, "top_over_its_two_ends_eV": {"r²SCAN": [0.12, 0.31]}, "top_over_the_lowest_form_eV": {"r²SCAN": 0.42}}, {"hop": 3, "between_forms": ["F", "D"], "atoms_that_move_A": [["Cu", 2.18]], "Cu_at_the_top": {"height_A": -0.76, "neighbours_A": {"O": [1.88, 2.12, 2.13], "Cu": [2.32, 2.35]}, "next_atom_beyond_those_A": 2.5, "Voronoi_volume_A3": 11.3, "Bader_charge_e": 0.62, "moment_muB": 0.22}, "top_over_its_two_ends_eV": {"r²SCAN": [0.12, 0.31]}, "top_over_the_lowest_form_eV": {"r²SCAN": 0.43}}, {"hop": 4, "between_forms": ["E", "F"], "atoms_that_move_A": [["Cu", 2.31]], "Cu_at_the_top": {"height_A": -0.51, "neighbours_A": {"O": [1.83, 2.01]}, "next_atom_beyond_those_A": 2.25, "Voronoi_volume_A3": 11.4, "Bader_charge_e": 0.75, "moment_muB": 0.3}, "top_over_its_two_ends_eV": {"r²SCAN": [0.21, 0.2]}, "top_over_the_lowest_form_eV": {"r²SCAN": 0.51}}], "lowest_route_along_[-101]": {"hops_in_a_repeat": 5, "repeat_A": {"[-101]": 8.85, "[1-21]": 2.19}, "highest_hop": 4, "migration_barrier_eV": {"r²SCAN": 0.51, "PBEsol": 0.62, "RPBE": 0.5}}, "lowest_route_along_[1-21]": {"hops_in_a_repeat": 5, "repeat_A": {"[-101]": 8.85, "[1-21]": 2.19}, "highest_hop": 4, "migration_barrier_eV": {"r²SCAN": 0.51, "PBEsol": 0.62, "RPBE": 0.5}}}, {"defect": "the Cu interstitial", "searched": {"PET-MAD": {"starts": 384, "forms": 61, "paths": 903}, "r²SCAN": {"forms": 9, "paths": 4, "further_tops_looked_at": 18}}, "forms": [{"form": "A", "Cu_atom_farthest_off_a_site": {"height_A": -0.19, "neighbours_A": {"O": [1.89, 1.89, 1.89], "Cu": [2.29, 2.29, 2.29]}, "next_atom_beyond_those_A": 2.95, "Voronoi_volume_A3": 9.2, "from_the_nearest_Cu_site_A": 1.56, "Bader_charge_e": 0.78, "moment_muB": 0.18}, "host_atoms_well_off_their_sites": 4, "over_the_lowest_form_eV": {"r²SCAN": 0.0}}, {"form": "B", "Cu_atom_farthest_off_a_site": {"height_A": -0.1, "neighbours_A": {"O": [1.86, 1.86, 1.89], "Cu": [2.27, 2.28, 2.31]}, "next_atom_beyond_those_A": 2.84, "Voronoi_volume_A3": 9.3, "from_the_nearest_Cu_site_A": 1.43, "Bader_charge_e": 0.79, "moment_muB": 0.25}, "host_atoms_well_off_their_sites": 3, "over_the_lowest_form_eV": {"r²SCAN": 0.33}}, {"form": "C", "Cu_atom_farthest_off_a_site": {"height_A": -0.1, "neighbours_A": {"O": [1.86, 1.86, 1.89], "Cu": [2.26, 2.28, 2.31]}, "next_atom_beyond_those_A": 2.83, "Voronoi_volume_A3": 9.3, "from_the_nearest_Cu_site_A": 1.43, "Bader_charge_e": 0.79, "moment_muB": 0.25}, "host_atoms_well_off_their_sites": 3, "over_the_lowest_form_eV": {"r²SCAN": 0.34}}, {"form": "D", "Cu_atom_farthest_off_a_site": {"height_A": -0.06, "neighbours_A": {"O": [1.83, 1.86, 1.91], "Cu": [2.26, 2.27, 2.31]}, "next_atom_beyond_those_A": 2.78, "Voronoi_volume_A3": 9.2, "from_the_nearest_Cu_site_A": 1.45, "Bader_charge_e": 0.8, "moment_muB": 0.29}, "host_atoms_well_off_their_sites": 3, "over_the_lowest_form_eV": {"r²SCAN": 0.34}}, {"form": "E", "Cu_atom_farthest_off_a_site": {"height_A": -0.1, "neighbours_A": {"O": [1.86, 1.86, 1.89], "Cu": [2.26, 2.28, 2.31]}, "next_atom_beyond_those_A": 2.83, "Voronoi_volume_A3": 9.3, "from_the_nearest_Cu_site_A": 1.43, "Bader_charge_e": 0.79, "moment_muB": 0.25}, "host_atoms_well_off_their_sites": 3, "over_the_lowest_form_eV": {"r²SCAN": 0.34}}, {"form": "F", "Cu_atom_farthest_off_a_site": {"height_A": -0.21, "neighbours_A": {"O": [1.87, 1.89, 1.93], "Cu": [2.27, 2.3, 2.33]}, "next_atom_beyond_those_A": 2.9, "Voronoi_volume_A3": 9.2, "from_the_nearest_Cu_site_A": 1.51, "Bader_charge_e": 0.77, "moment_muB": 0.22}, "host_atoms_well_off_their_sites": 4, "over_the_lowest_form_eV": {"r²SCAN": 0.77}}, {"form": "G", "Cu_atom_farthest_off_a_site": {"height_A": -0.21, "neighbours_A": {"O": [1.87, 1.89, 1.92], "Cu": [2.27, 2.3, 2.32]}, "next_atom_beyond_those_A": 2.9, "Voronoi_volume_A3": 9.2, "from_the_nearest_Cu_site_A": 1.51, "Bader_charge_e": 0.77, "moment_muB": 0.22}, "host_atoms_well_off_their_sites": 4, "over_the_lowest_form_eV": {"r²SCAN": 0.77}}], "formation_energy_eV": {"r²SCAN": 1.13, "PBEsol": 1.2, "RPBE": 0.77}, "main_hops": [{"hop": 1, "between_forms": ["D", "C"], "atoms_that_move_A": [["Cu", 1.02]], "Cu_at_the_top": {"height_A": -1.05, "neighbours_A": {"O": [1.92, 2.55], "Cu": [2.21, 2.33, 2.35, 2.39]}, "next_atom_beyond_those_A": 2.69, "Voronoi_volume_A3": 11.4, "Bader_charge_e": 0.36, "moment_muB": 0.04}, "top_over_its_two_ends_eV": {"r²SCAN": [0.03, 0.04]}, "top_over_the_lowest_form_eV": {"r²SCAN": 0.37}}, {"hop": 2, "between_forms": ["A", "D"], "atoms_that_move_A": [["Cu", 1.69], ["Cu", 1.68], ["Cu", 1.43], ["Cu", 1.4], ["Cu", 0.8]], "Cu_at_the_top": {"height_A": -0.8, "neighbours_A": {"O": [1.9, 2.03]}, "next_atom_beyond_those_A": 2.26, "Voronoi_volume_A3": 9.7, "Bader_charge_e": 0.46, "moment_muB": 0.01}, "top_over_its_two_ends_eV": {"r²SCAN": [0.63, 0.29]}, "top_over_the_lowest_form_eV": {"r²SCAN": 0.63}}, {"hop": 3, "between_forms": ["A", "C"], "atoms_that_move_A": [["Cu", 1.67], ["Cu", 1.53], ["Cu", 1.39], ["Cu", 0.89]], "Cu_at_the_top": {"height_A": -0.96, "neighbours_A": {"O": [1.9]}, "next_atom_beyond_those_A": 2.31, "Voronoi_volume_A3": 10.8, "Bader_charge_e": 0.32, "moment_muB": 0.04}, "top_over_its_two_ends_eV": {"r²SCAN": [0.78, 0.45]}, "top_over_the_lowest_form_eV": {"r²SCAN": 0.78}}], "lowest_route_along_[-101]": {"hops_in_a_repeat": 3, "repeat_A": {"[-101]": 8.85, "[1-21]": 2.19}, "highest_hop": 3, "migration_barrier_eV": {"r²SCAN": 0.78, "PBEsol": 0.88, "RPBE": 0.61}}, "lowest_route_along_[1-21]": {"hops_in_a_repeat": 3, "repeat_A": {"[-101]": 8.85, "[1-21]": 2.19}, "highest_hop": 3, "migration_barrier_eV": {"r²SCAN": 0.78, "PBEsol": 0.88, "RPBE": 0.61}}}], "result": {"in the perfect crystal": {"carried_in_r²SCAN_by": "the Cu vacancy", "activation_energy_eV": {"r²SCAN": 1.96, "PBEsol": 2.07, "RPBE": 1.69}}, "along [-101]": {"carried_in_r²SCAN_by": "the Cu vacancy", "activation_energy_eV": {"r²SCAN": 1.13, "PBEsol": 1.19, "RPBE": 0.9}}, "along [1-21]": {"carried_in_r²SCAN_by": "the Cu vacancy", "activation_energy_eV": {"r²SCAN": 1.13, "PBEsol": 1.19, "RPBE": 0.9}}, "easiest_direction_less_the_perfect_crystal_eV": {"r²SCAN": -0.83, "PBEsol": -0.88, "RPBE": -0.79}, "agreement": "The methods agree on the sign. In r²SCAN, PBEsol and RPBE the activation energy is lower along the interface. They span 0.09 eV, or 10% of the largest.", "log10_rates": {"about": "The common logarithm of (kT/h) exp(−E/kT), per second, with that activation energy as E. The prefactor is assumed, and entropies and correlation are left out, so it may be off by a few powers of ten.", "at_100_C": {"easiest direction": {"r²SCAN": -2.4, "PBEsol": -3.2, "RPBE": 0.7, "spread": 3.9}, "perfect crystal": {"r²SCAN": -13.6, "PBEsol": -15.1, "RPBE": -9.9, "spread": 5.2}}, "at_400_C": {"easiest direction": {"r²SCAN": 4.7, "PBEsol": 4.2, "RPBE": 6.4, "spread": 2.2}, "perfect crystal": {"r²SCAN": -1.5, "PBEsol": -2.4, "RPBE": 0.5, "spread": 2.9}}}}, "structures": {"of": "the Cu vacancy, at the interface, relaxed in r²SCAN", "cell_A": [[-11.3774, -10.9479, 0.0], [3.7925, -15.3271, 0.0], [-5.0566, 1.4597, 24.2337]], "interface_at_z_A": 12.12, "symbols": "Al Al Al Al Al Al Al Al O O O O O O O O O O O O Al Al Al Al Al Al Al Al O O O O O O O O O O O O Al Al Al Al Al Al Al Al O O O O O O O O O O O O Cu Cu Cu Cu Cu Cu Cu Cu Cu Cu Cu Cu Cu Cu Cu Cu Cu Cu Cu Cu Cu Cu Cu Cu Cu Cu Cu Cu Cu Cu Cu Cu Cu Cu Cu Cu Cu Cu Cu O O O O O O O O O O O O Al Al Al Al Al Al Al Al O O O O O O O O O O O O Al Al Al Al Al Al Al Al O O O O O O O O O O O O Al Al Al Al Al Al Al Al O O O O O O O O O O O O O O O O O O O O O O O O Al Al Al Al Al Al Al Al O O O O O O O O O O O O Al Al Al Al Al Al Al Al O O O O O O O O O O O O Al Al Al Al Al Al Al Al O O O O O O O O O O O O O O O O O O O O O O O O Al Al Al Al Al Al Al Al O O O O O O O O O O O O Al Al Al Al Al Al Al Al O O O O O O O O O O O O Al Al Al Al Al Al Al Al O O O O O O O O O O O O Cu Cu Cu Cu Cu Cu Cu Cu Cu Cu Cu Cu Cu Cu Cu Cu Cu Cu Cu Cu Cu Cu Cu Cu Cu Cu Cu Cu Cu Cu Cu Cu Cu Cu Cu Cu Cu Cu Cu Cu Cu Cu Cu Cu Cu Cu Cu Cu Cu Cu Cu Cu Cu Cu Cu Cu Cu Cu Cu Cu Cu Cu Cu Cu Cu Cu Cu Cu Cu Cu Cu Cu Cu Cu Cu Cu Cu Cu Cu Cu Cu Cu Cu Cu Cu Cu Cu Cu Cu Cu Cu Cu Cu Cu Cu Cu Cu Cu Cu Cu Cu Cu Cu Cu Cu Cu Cu Cu Cu Cu Cu Cu Cu Cu Cu Cu Cu Cu Cu Cu Cu Cu Cu Cu Cu Cu Cu Cu Cu Cu Cu Cu Cu Cu Cu Cu Cu Cu Cu Cu Cu Cu Cu Cu Cu Cu Cu Cu Cu Cu Cu Cu Cu Cu Cu Cu Cu Cu Cu Cu Cu Cu Cu Cu Cu Cu Cu Cu Cu Cu Cu Cu Cu Cu Cu Cu Cu Cu Cu Cu Cu Cu Cu Cu Cu Cu Cu Cu Cu Cu Cu Cu Cu Cu Cu Cu Cu Cu Cu Cu Cu Cu Cu Cu Cu Cu Cu Cu Cu Cu Cu Cu Cu Cu Cu Cu Cu Cu Cu Cu Cu Cu Cu Cu Cu Cu Cu Cu Cu Cu", "lowest_form_A": [[-6.32, -12.44, 20.46], [-9.48, -9.13, 20.48], [-10.72, -13.5, 20.46], [-13.92, -10.21, 20.46], [-5.66, -14.97, 20.69], [-8.86, -11.66, 20.69], [-1.28, -13.9, 20.69], [-4.42, -10.59, 20.71], [-7.12, -15.4, 21.67], [-10.92, -9.46, 21.61], [-5.33, -13.5, 21.67], [-10.3, -12.11, 21.67], [-7.76, -12.7, 21.67], [-8.48, -10.2, 21.61], [-2.73, -14.29, 21.61], [-6.49, -8.35, 21.67], [-9.77, -14.61, 21.67], [-5.83, -11.11, 21.75], [-3.27, -11.54, 21.75], [-13.03, -11.3, 21.75], [-3.79, -3.68, 20.46], [-6.95, -0.37, 20.48], [-8.2, -4.74, 20.46], [-11.4, -1.45, 20.46], [-3.13, -6.21, 20.69], [-6.33, -2.9, 20.69], [1.25, -5.14, 20.69], [-1.9, -1.83, 20.71], [-4.59, -6.64, 21.67], [-8.39, -0.7, 21.61], [-2.8, -4.74, 21.67], [-7.77, -3.35, 21.67], [-5.23, -3.95, 21.67], [-5.95, -1.44, 21.61], [-0.2, -5.53, 21.61], [-3.96, 0.41, 21.67], [-7.25, -5.85, 21.67], [-3.3, -2.36, 21.75], [-0.74, -2.78, 21.75], [-10.5, -2.54, 21.75], [-1.27, 5.08, 20.46], [-4.42, 8.39, 20.48], [-5.67, 4.02, 20.46], [-8.87, 7.31, 20.46], [-0.6, 2.54, 20.69], [-3.8, 5.86, 20.69], [3.78, 3.62, 20.69], [0.63, 6.93, 20.71], [-2.06, 2.12, 21.67], [-5.86, 8.05, 21.61], [-0.28, 4.02, 21.67], [-5.24, 5.41, 21.67], [-2.7, 4.81, 21.67], [-3.42, 7.31, 21.61], [2.32, 3.23, 21.61], [-1.44, 9.17, 21.67], [-4.72, 2.91, 21.67], [-0.77, 6.4, 21.75], [1.79, 5.98, 21.75], [-7.97, 6.22, 21.75], [-4.52, -12.21, 23.06], [-5.78, -9.7, 23.06], [-15.8, -9.79, 23.36], [-10.81, -14.28, 23.26], [-11.83, -12.05, 23.06], [-13.2, -9.9, 23.26], [-8.22, -14.24, 22.77], [-9.42, -12.08, 23.36], [-10.7, -9.88, 23.36], [-5.75, -14.28, 23.36], [-6.96, -11.97, 23.26], [-8.22, -9.81, 23.36], [-3.2, -14.27, 23.36], [-1.99, -3.45, 23.06], [-3.25, -0.94, 23.06], [-13.28, -1.03, 23.36], [-8.28, -5.52, 23.26], [-9.3, -3.29, 23.06], [-10.68, -1.14, 23.26], [-5.69, -5.48, 22.77], [-6.89, -3.32, 23.36], [-8.17, -1.12, 23.36], [-3.22, -5.52, 23.36], [-4.43, -3.21, 23.26], [-5.7, -1.05, 23.36], [-0.67, -5.51, 23.36], [0.54, 5.31, 23.06], [-0.72, 7.82, 23.06], [-10.75, 7.73, 23.36], [-5.76, 3.24, 23.26], [-6.77, 5.47, 23.06], [-8.15, 7.62, 23.26], [-3.16, 3.28, 22.77], [-4.36, 5.44, 23.36], [-5.64, 7.64, 23.36], [-0.69, 3.24, 23.36], [-1.9, 5.55, 23.26], [-3.17, 7.71, 23.36], [1.86, 3.24, 23.36], [-8.54, -10.29, 12.8], [-5.82, -11.04, 12.78], [-0.2, -14.89, 12.79], [-5.37, -13.57, 12.79], [-2.63, -14.31, 12.76], [-3.37, -11.59, 12.8], [-4.11, -9.18, 12.78], [-10.25, -12.11, 12.82], [-4.69, -16.01, 12.86], [-0.92, -12.48, 12.8], [-7.1, -15.36, 12.83], [-7.82, -12.71, 12.82], [-6.32, -12.42, 13.82], [-9.49, -9.13, 13.82], [-10.76, -13.52, 13.82], [-13.9, -10.23, 13.82], [-1.27, -13.9, 14.03], [-4.43, -10.6, 14.03], [-5.69, -14.97, 14.05], [-8.86, -11.69, 14.06], [-5.44, -9.41, 15.04], [-8.11, -8.78, 15.03], [-7.32, -11.4, 15.03], [-2.28, -12.7, 15.03], [-4.95, -12.06, 15.03], [-4.16, -14.67, 15.03], [-9.87, -10.5, 15.03], [-12.53, -9.87, 15.04], [-11.75, -12.5, 15.04], [-6.71, -13.79, 15.04], [-9.37, -13.16, 15.04], [-8.59, -15.78, 15.04], [-6.95, -9.86, 15.92], [-3.8, -13.15, 15.92], [-11.38, -10.96, 15.93], [-8.22, -14.24, 15.92], [-6.33, -12.42, 16.39], [-9.48, -9.13, 16.39], [-10.75, -13.51, 16.39], [-13.91, -10.23, 16.39], [-7.83, -12.89, 17.24], [-5.16, -13.48, 17.25], [-5.98, -10.88, 17.25], [-11.0, -9.61, 17.24], [-8.32, -10.2, 17.24], [-2.82, -14.16, 17.23], [-3.41, -11.79, 17.25], [-9.58, -14.58, 17.24], [-10.41, -11.97, 17.25], [-6.56, -8.51, 17.25], [-12.75, -11.3, 17.26], [-7.24, -15.25, 17.25], [-5.69, -14.97, 18.12], [-8.85, -11.68, 18.12], [-1.27, -13.88, 18.12], [-4.43, -10.59, 18.14], [-6.96, -9.86, 18.59], [-3.79, -13.15, 18.59], [-11.38, -10.95, 18.59], [-8.22, -14.24, 18.58], [-4.82, -11.95, 19.49], [-7.45, -11.37, 19.46], [-6.66, -13.94, 19.46], [-8.0, -8.66, 19.43], [-4.31, -14.65, 19.43], [-9.82, -10.65, 19.43], [-9.26, -13.04, 19.46], [-11.89, -12.44, 19.49], [-2.24, -12.82, 19.45], [-12.44, -9.77, 19.46], [-8.74, -15.74, 19.46], [-5.41, -9.56, 19.49], [-6.02, -1.53, 12.8], [-3.29, -2.26, 12.79], [2.33, -6.12, 12.8], [-2.83, -4.79, 12.82], [-0.1, -5.55, 12.78], [-0.84, -2.83, 12.8], [-1.57, -0.42, 12.8], [-7.72, -3.35, 12.81], [-2.12, -7.18, 12.78], [1.62, -3.71, 12.83], [-4.57, -6.61, 12.83], [-5.29, -3.94, 12.83], [-3.8, -3.65, 13.82], [-6.99, -0.34, 13.78], [-8.23, -4.76, 13.83], [-11.37, -1.48, 13.82], [1.27, -5.12, 14.04], [-1.9, -1.83, 14.04], [-3.17, -6.2, 14.05], [-6.34, -2.92, 14.06], [-2.91, -0.65, 15.04], [-5.58, -0.03, 15.02], [-4.8, -2.64, 15.03], [0.24, -3.94, 15.03], [-2.42, -3.3, 15.04], [-1.63, -5.93, 15.02], [-7.34, -1.74, 15.03], [-10.01, -1.11, 15.05], [-9.22, -3.74, 15.04], [-4.18, -5.03, 15.04], [-6.85, -4.4, 15.04], [-6.05, -7.03, 15.04], [-4.43, -1.1, 15.92], [-1.27, -4.39, 15.92], [-8.85, -2.2, 15.92], [-5.69, -5.48, 15.92], [-3.8, -3.65, 16.39], [-6.96, -0.38, 16.37], [-8.22, -4.75, 16.39], [-11.38, -1.47, 16.39], [-5.3, -4.13, 17.25], [-2.63, -4.72, 17.25], [-3.45, -2.11, 17.26], [-8.47, -0.85, 17.24], [-5.79, -1.44, 17.24], [-0.29, -5.4, 17.23], [-0.88, -3.04, 17.26], [-7.06, -5.82, 17.25], [-7.88, -3.21, 17.25], [-4.04, 0.25, 17.24], [-10.22, -2.54, 17.26], [-4.71, -6.49, 17.25], [-3.16, -6.21, 18.12], [-6.32, -2.92, 18.12], [1.26, -5.12, 18.12], [-1.9, -1.83, 18.14], [-4.43, -1.1, 18.59], [-1.26, -4.39, 18.59], [-8.85, -2.19, 18.59], [-5.69, -5.48, 18.58], [-2.3, -3.2, 19.49], [-4.92, -2.61, 19.46], [-4.14, -5.18, 19.46], [-5.47, 0.1, 19.43], [-1.78, -5.89, 19.43], [-7.29, -1.89, 19.43], [-6.73, -4.28, 19.46], [-9.37, -3.68, 19.49], [0.29, -4.06, 19.45], [-9.91, -1.01, 19.46], [-6.21, -6.98, 19.46], [-2.88, -0.8, 19.49], [-3.49, 7.21, 12.78], [-0.77, 6.49, 12.8], [4.85, 2.64, 12.82], [-0.3, 3.97, 12.82], [2.43, 3.22, 12.79], [1.69, 5.93, 12.8], [0.94, 8.33, 12.81], [-5.2, 5.39, 12.8], [0.41, 1.58, 12.79], [4.15, 5.05, 12.84], [-2.04, 2.15, 12.83], [-2.76, 4.8, 12.83], [-1.27, 5.11, 13.82], [-4.43, 8.38, 13.81], [-5.7, 3.98, 13.81], [-8.85, 7.28, 13.82], [3.8, 3.64, 14.06], [0.62, 6.92, 14.04], [-0.64, 2.55, 14.05], [-3.81, 5.82, 14.05], [-0.39, 8.1, 15.04], [-3.05, 8.73, 15.02], [-2.27, 6.12, 15.03], [2.77, 4.82, 15.04], [0.11, 5.46, 15.04], [0.9, 2.84, 15.03], [-4.82, 7.01, 15.02], [-7.47, 7.64, 15.03], [-6.69, 5.01, 15.03], [-1.65, 3.73, 15.04], [-4.32, 4.35, 15.03], [-3.53, 1.73, 15.03], [-1.9, 7.65, 15.92], [1.26, 4.37, 15.93], [-6.33, 6.55, 15.92], [-3.17, 3.27, 15.92], [-1.27, 5.1, 16.39], [-4.43, 8.38, 16.38], [-5.69, 4.0, 16.38], [-8.85, 7.29, 16.39], [-2.78, 4.63, 17.24], [-0.1, 4.04, 17.25], [-0.92, 6.64, 17.26], [-5.94, 7.91, 17.23], [-3.26, 7.31, 17.23], [2.24, 3.36, 17.24], [1.65, 5.72, 17.26], [-4.53, 2.93, 17.24], [-5.35, 5.54, 17.24], [-1.51, 9.0, 17.25], [-7.69, 6.22, 17.25], [-2.19, 2.26, 17.24], [-0.63, 2.55, 18.12], [-3.8, 5.83, 18.12], [3.79, 3.64, 18.12], [0.63, 6.93, 18.14], [-1.9, 7.65, 18.59], [1.27, 4.37, 18.59], [-6.32, 6.56, 18.59], [-3.16, 3.28, 18.58], [0.23, 5.56, 19.49], [-2.4, 6.15, 19.45], [-1.61, 3.58, 19.46], [-2.95, 8.86, 19.43], [0.75, 2.86, 19.43], [-4.76, 6.87, 19.43], [-4.2, 4.47, 19.46], [-6.84, 5.07, 19.49], [2.82, 4.69, 19.46], [-7.38, 7.75, 19.45], [-3.68, 1.78, 19.46], [-0.35, 7.95, 19.49], [1.87, -14.22, 1.07], [-8.21, -14.23, 0.88], [-9.47, -12.06, 1.06], [-4.42, -16.38, 1.06], [-5.7, -14.23, 1.07], [-6.94, -12.07, 1.07], [-1.92, -16.45, 1.06], [-3.12, -14.25, 1.06], [-4.4, -12.05, 1.14], [-5.7, -9.86, 1.14], [-0.61, -14.22, 1.06], [-1.86, -12.03, 1.07], [-3.16, -9.84, 1.14], [-5.68, -17.11, 3.16], [-6.94, -14.93, 3.12], [-8.21, -12.78, 3.12], [-9.48, -10.58, 3.12], [-4.41, -14.94, 3.13], [-5.68, -12.76, 3.16], [-6.96, -10.58, 3.15], [-1.88, -14.97, 3.12], [-3.13, -12.77, 3.15], [-4.42, -10.57, 3.19], [0.65, -14.95, 3.15], [-0.6, -12.76, 3.1], [-1.88, -10.58, 3.15], [-6.94, -13.48, 5.23], [-8.22, -11.3, 5.19], [-3.15, -15.67, 5.2], [-4.41, -13.48, 5.22], [-5.69, -11.28, 5.22], [-0.6, -15.67, 5.19], [-1.87, -13.49, 5.19], [-3.14, -11.31, 5.21], [-4.4, -9.09, 5.22], [0.67, -13.47, 5.2], [-9.46, -13.5, 5.21], [-10.73, -11.31, 5.19], [-5.66, -15.65, 5.22], [-5.66, -14.19, 7.33], [-6.95, -11.98, 7.29], [-8.18, -9.8, 7.22], [-3.16, -14.19, 7.26], [-4.44, -12.0, 7.27], [-5.65, -9.8, 7.29], [-0.57, -14.18, 7.25], [-1.88, -12.03, 7.26], [-3.13, -9.86, 7.27], [-6.9, -16.39, 7.29], [-8.18, -14.2, 7.29], [-9.46, -12.04, 7.27], [-4.39, -16.37, 7.31], [-4.4, -14.94, 9.57], [-5.71, -12.72, 9.37], [-6.9, -10.41, 9.33], [-1.88, -14.79, 9.25], [-3.23, -12.71, 9.28], [-4.41, -10.57, 9.39], [0.71, -14.88, 9.36], [-0.63, -12.68, 9.34], [-10.68, -12.8, 9.38], [-11.87, -10.67, 9.32], [-6.92, -14.98, 9.36], [-8.14, -12.73, 9.36], [-9.34, -10.54, 9.25], [-7.88, -8.91, 11.47], [-4.58, -12.33, 11.49], [-2.2, -13.06, 11.36], [-3.03, -10.16, 11.42], [-5.55, -9.67, 11.43], [0.31, -13.5, 11.41], [-9.28, -13.22, 11.43], [-10.09, -10.61, 11.46], [-5.96, -16.08, 11.43], [-6.76, -13.74, 11.41], [-7.49, -11.35, 11.41], [4.4, -5.46, 1.07], [-5.68, -5.47, 0.87], [-6.94, -3.3, 1.07], [-1.9, -7.62, 1.05], [-3.18, -5.47, 1.06], [-4.42, -3.32, 1.07], [0.6, -7.69, 1.05], [-0.59, -5.49, 1.05], [-1.87, -3.29, 1.14], [-3.17, -1.11, 1.14], [1.92, -5.46, 1.06], [0.67, -3.26, 1.06], [-0.63, -1.08, 1.14], [-3.16, -8.36, 3.14], [-4.42, -6.17, 3.11], [-5.69, -4.02, 3.11], [-6.96, -1.82, 3.13], [-1.88, -6.18, 3.11], [-3.16, -4.0, 3.15], [-4.43, -1.83, 3.15], [0.66, -6.21, 3.11], [-0.6, -4.01, 3.15], [-1.88, -1.82, 3.19], [3.18, -6.19, 3.15], [1.94, -4.0, 3.1], [0.65, -1.82, 3.15], [-4.42, -4.71, 5.2], [-5.69, -2.54, 5.2], [-0.62, -6.91, 5.16], [-1.89, -4.72, 5.19], [-3.16, -2.53, 5.22], [1.92, -6.91, 5.19], [0.67, -4.73, 5.18], [-0.61, -2.55, 5.22], [-1.86, -0.34, 5.22], [3.2, -4.72, 5.2], [-6.94, -4.73, 5.22], [-8.2, -2.52, 5.23], [-3.14, -6.9, 5.18], [-3.17, -5.43, 7.26], [-4.42, -3.22, 7.29], [-5.65, -1.03, 7.23], [-0.64, -5.44, 7.21], [-1.91, -3.25, 7.28], [-3.11, -1.04, 7.28], [1.94, -5.43, 7.26], [0.64, -3.29, 7.29], [-0.6, -1.1, 7.28], [-4.38, -7.64, 7.28], [-5.67, -5.44, 7.29], [-6.94, -3.26, 7.29], [-1.87, -7.66, 7.21], [-1.94, -6.28, 9.23], [-3.21, -4.0, 9.37], [-4.35, -1.65, 9.33], [0.6, -6.05, 9.24], [-0.76, -4.01, 9.32], [-1.88, -1.8, 9.38], [3.21, -6.12, 9.37], [1.89, -3.94, 9.35], [-8.16, -4.01, 9.39], [-9.34, -1.86, 9.37], [-4.42, -6.23, 9.34], [-5.63, -3.96, 9.35], [-6.79, -1.74, 9.29], [-5.45, -0.2, 11.46], [-1.62, -5.66, 11.46], [-2.16, -3.29, 11.43], [0.35, -4.12, 11.39], [-0.49, -1.33, 11.44], [-3.05, -0.84, 11.44], [2.87, -4.72, 11.42], [-6.76, -4.46, 11.43], [-7.58, -1.8, 11.49], [-3.6, -7.56, 11.41], [-4.27, -5.06, 11.43], [-4.95, -2.63, 11.4], [6.93, 3.3, 1.07], [-3.16, 3.28, 0.87], [-4.41, 5.45, 1.06], [0.64, 1.14, 1.05], [-0.65, 3.29, 1.06], [-1.89, 5.44, 1.07], [3.13, 1.07, 1.06], [1.94, 3.27, 1.06], [0.65, 5.47, 1.14], [-0.64, 7.65, 1.14], [4.44, 3.3, 1.06], [3.19, 5.5, 1.07], [1.9, 7.68, 1.15], [-0.62, 0.4, 3.14], [-1.9, 2.58, 3.1], [-3.16, 4.74, 3.1], [-4.43, 6.94, 3.11], [0.65, 2.58, 3.11], [-0.63, 4.76, 3.15], [-1.9, 6.93, 3.15], [3.19, 2.56, 3.12], [1.93, 4.76, 3.15], [0.64, 6.95, 3.19], [5.7, 2.57, 3.15], [4.46, 4.76, 3.11], [3.17, 6.95, 3.17], [-1.89, 4.05, 5.2], [-3.16, 6.22, 5.19], [1.92, 1.85, 5.16], [0.64, 4.05, 5.19], [-0.63, 6.24, 5.22], [4.45, 1.85, 5.2], [3.2, 4.04, 5.19], [1.91, 6.22, 5.23], [0.66, 8.42, 5.23], [5.72, 4.05, 5.21], [-4.4, 4.02, 5.19], [-5.68, 6.21, 5.19], [-0.61, 1.86, 5.18], [-0.63, 3.33, 7.26], [-1.89, 5.54, 7.29], [-3.12, 7.72, 7.22], [1.9, 3.32, 7.21], [0.62, 5.52, 7.28], [-0.59, 7.72, 7.28], [4.47, 3.33, 7.27], [3.16, 5.49, 7.3], [1.93, 7.68, 7.31], [-1.83, 1.12, 7.28], [-3.13, 3.32, 7.28], [-4.4, 5.49, 7.26], [0.67, 1.1, 7.21], [0.6, 2.48, 9.24], [-0.68, 4.77, 9.37], [-1.83, 7.11, 9.34], [3.12, 2.7, 9.26], [1.77, 4.76, 9.32], [0.66, 6.98, 9.39], [5.74, 2.63, 9.39], [4.4, 4.82, 9.36], [-5.61, 4.76, 9.35], [-6.84, 6.85, 9.32], [-1.88, 2.53, 9.34], [-3.09, 4.8, 9.36], [-4.28, 6.99, 9.25], [-2.85, 8.58, 11.45], [0.91, 3.1, 11.47], [0.36, 5.48, 11.43], [2.85, 4.67, 11.41], [2.04, 7.47, 11.45], [-0.5, 7.92, 11.44], [5.33, 4.03, 11.44], [-4.27, 4.25, 11.41], [-5.06, 6.87, 11.45], [-1.04, 1.24, 11.4], [-1.75, 3.71, 11.43], [-2.45, 6.13, 11.41]], "top_of_the_easiest_route_A": [[-6.32, -12.44, 20.46], [-9.48, -9.13, 20.48], [-10.72, -13.5, 20.46], [-13.92, -10.21, 20.46], [-5.66, -14.97, 20.69], [-8.86, -11.66, 20.69], [-1.28, -13.9, 20.69], [-4.42, -10.59, 20.71], [-7.12, -15.4, 21.67], [-10.92, -9.46, 21.61], [-5.33, -13.5, 21.67], [-10.3, -12.11, 21.67], [-7.76, -12.7, 21.67], [-8.48, -10.2, 21.61], [-2.73, -14.29, 21.61], [-6.49, -8.35, 21.67], [-9.77, -14.61, 21.67], [-5.83, -11.11, 21.75], [-3.27, -11.54, 21.75], [-13.03, -11.3, 21.75], [-3.79, -3.68, 20.46], [-6.95, -0.37, 20.48], [-8.2, -4.74, 20.46], [-11.4, -1.45, 20.46], [-3.13, -6.21, 20.69], [-6.33, -2.9, 20.69], [1.25, -5.14, 20.69], [-1.9, -1.83, 20.71], [-4.59, -6.64, 21.67], [-8.39, -0.7, 21.61], [-2.8, -4.74, 21.67], [-7.77, -3.35, 21.67], [-5.23, -3.95, 21.67], [-5.95, -1.44, 21.61], [-0.2, -5.53, 21.61], [-3.96, 0.41, 21.67], [-7.25, -5.85, 21.67], [-3.3, -2.36, 21.75], [-0.74, -2.78, 21.75], [-10.5, -2.54, 21.75], [-1.27, 5.08, 20.46], [-4.42, 8.39, 20.48], [-5.67, 4.02, 20.46], [-8.87, 7.31, 20.46], [-0.6, 2.54, 20.69], [-3.8, 5.86, 20.69], [3.78, 3.62, 20.69], [0.63, 6.93, 20.71], [-2.06, 2.12, 21.67], [-5.86, 8.05, 21.61], [-0.28, 4.02, 21.67], [-5.24, 5.41, 21.67], [-2.7, 4.81, 21.67], [-3.42, 7.31, 21.61], [2.32, 3.23, 21.61], [-1.44, 9.17, 21.67], [-4.72, 2.91, 21.67], [-0.77, 6.4, 21.75], [1.79, 5.98, 21.75], [-7.97, 6.22, 21.75], [-4.52, -12.21, 23.06], [-5.78, -9.7, 23.06], [-15.8, -9.79, 23.36], [-10.81, -14.28, 23.26], [-11.83, -12.05, 23.06], [-13.2, -9.9, 23.26], [-8.22, -14.24, 22.77], [-9.42, -12.08, 23.36], [-10.7, -9.88, 23.36], [-5.75, -14.28, 23.36], [-6.96, -11.97, 23.26], [-8.22, -9.81, 23.36], [-3.2, -14.27, 23.36], [-1.99, -3.45, 23.06], [-3.25, -0.94, 23.06], [-13.28, -1.03, 23.36], [-8.28, -5.52, 23.26], [-9.3, -3.29, 23.06], [-10.68, -1.14, 23.26], [-5.69, -5.48, 22.77], [-6.89, -3.32, 23.36], [-8.17, -1.12, 23.36], [-3.22, -5.52, 23.36], [-4.43, -3.21, 23.26], [-5.7, -1.05, 23.36], [-0.67, -5.51, 23.36], [0.54, 5.31, 23.06], [-0.72, 7.82, 23.06], [-10.75, 7.73, 23.36], [-5.76, 3.24, 23.26], [-6.77, 5.47, 23.06], [-8.15, 7.62, 23.26], [-3.16, 3.28, 22.77], [-4.36, 5.44, 23.36], [-5.64, 7.64, 23.36], [-0.69, 3.24, 23.36], [-1.9, 5.55, 23.26], [-3.17, 7.71, 23.36], [1.86, 3.24, 23.36], [-8.54, -10.3, 12.79], [-5.84, -11.03, 12.78], [-0.2, -14.88, 12.81], [-5.33, -13.55, 12.83], [-2.63, -14.3, 12.79], [-3.37, -11.58, 12.8], [-4.1, -9.18, 12.8], [-10.3, -12.04, 12.87], [-4.64, -15.94, 12.78], [-0.91, -12.46, 12.83], [-7.05, -15.4, 12.88], [-7.83, -12.72, 12.81], [-6.33, -12.44, 13.8], [-9.48, -9.13, 13.82], [-10.74, -13.51, 13.81], [-13.9, -10.22, 13.82], [-1.26, -13.88, 14.05], [-4.43, -10.6, 14.05], [-5.68, -14.96, 14.06], [-8.86, -11.69, 14.05], [-5.44, -9.41, 15.04], [-8.1, -8.78, 15.03], [-7.32, -11.4, 15.02], [-2.28, -12.69, 15.04], [-4.95, -12.06, 15.04], [-4.15, -14.69, 15.04], [-9.86, -10.49, 15.04], [-12.53, -9.87, 15.04], [-11.75, -12.5, 15.04], [-6.71, -13.78, 15.04], [-9.37, -13.15, 15.04], [-8.58, -15.78, 15.04], [-6.95, -9.86, 15.92], [-3.8, -13.14, 15.92], [-11.38, -10.96, 15.92], [-8.22, -14.24, 15.93], [-6.32, -12.41, 16.38], [-9.48, -9.13, 16.39], [-10.75, -13.51, 16.38], [-13.9, -10.22, 16.39], [-7.83, -12.89, 17.24], [-5.16, -13.48, 17.25], [-5.98, -10.87, 17.25], [-11.0, -9.6, 17.24], [-8.31, -10.2, 17.24], [-2.82, -14.15, 17.24], [-3.41, -11.79, 17.26], [-9.58, -14.58, 17.25], [-10.41, -11.97, 17.25], [-6.56, -8.51, 17.25], [-12.74, -11.29, 17.26], [-7.24, -15.25, 17.25], [-5.69, -14.97, 18.12], [-8.85, -11.68, 18.12], [-1.27, -13.88, 18.12], [-4.43, -10.59, 18.14], [-6.96, -9.86, 18.59], [-3.79, -13.14, 18.59], [-11.38, -10.95, 18.59], [-8.22, -14.24, 18.58], [-4.82, -11.95, 19.49], [-7.45, -11.37, 19.46], [-6.66, -13.94, 19.46], [-8.0, -8.66, 19.43], [-4.31, -14.65, 19.43], [-9.81, -10.65, 19.43], [-9.25, -13.04, 19.46], [-11.89, -12.44, 19.49], [-2.24, -12.82, 19.46], [-12.44, -9.77, 19.46], [-8.73, -15.73, 19.46], [-5.41, -9.56, 19.49], [-6.01, -1.53, 12.79], [-3.28, -2.26, 12.8], [2.32, -6.14, 12.82], [-2.82, -4.78, 12.8], [-0.09, -5.52, 12.78], [-0.82, -2.81, 12.78], [-1.58, -0.4, 12.79], [-7.73, -3.34, 12.8], [-2.1, -7.16, 12.78], [1.65, -3.67, 12.79], [-4.56, -6.6, 12.83], [-5.28, -3.94, 12.83], [-3.79, -3.64, 13.82], [-6.95, -0.37, 13.82], [-8.22, -4.75, 13.82], [-11.4, -1.47, 13.82], [1.3, -5.11, 14.01], [-1.89, -1.83, 14.04], [-3.16, -6.2, 14.05], [-6.33, -2.93, 14.05], [-2.91, -0.65, 15.04], [-5.57, -0.02, 15.03], [-4.79, -2.64, 15.03], [0.25, -3.93, 15.02], [-2.41, -3.3, 15.03], [-1.63, -5.92, 15.02], [-7.34, -1.74, 15.02], [-10.0, -1.12, 15.04], [-9.22, -3.74, 15.04], [-4.17, -5.02, 15.04], [-6.84, -4.4, 15.04], [-6.05, -7.02, 15.04], [-4.42, -1.1, 15.92], [-1.26, -4.38, 15.92], [-8.85, -2.2, 15.93], [-5.69, -5.48, 15.92], [-3.79, -3.65, 16.39], [-6.95, -0.37, 16.39], [-8.22, -4.75, 16.39], [-11.37, -1.47, 16.39], [-5.3, -4.13, 17.24], [-2.63, -4.72, 17.24], [-3.44, -2.11, 17.25], [-8.46, -0.85, 17.24], [-5.78, -1.44, 17.24], [-0.29, -5.39, 17.23], [-0.88, -3.03, 17.25], [-7.05, -5.82, 17.24], [-7.88, -3.21, 17.25], [-4.03, 0.25, 17.25], [-10.21, -2.54, 17.26], [-4.71, -6.49, 17.24], [-3.16, -6.21, 18.12], [-6.32, -2.92, 18.12], [1.26, -5.12, 18.12], [-1.9, -1.83, 18.14], [-4.43, -1.1, 18.59], [-1.26, -4.39, 18.59], [-8.85, -2.19, 18.59], [-5.69, -5.48, 18.58], [-2.3, -3.19, 19.48], [-4.92, -2.61, 19.45], [-4.14, -5.18, 19.46], [-5.47, 0.1, 19.43], [-1.78, -5.89, 19.43], [-7.28, -1.89, 19.43], [-6.72, -4.28, 19.46], [-9.36, -3.68, 19.49], [0.29, -4.06, 19.45], [-9.91, -1.01, 19.46], [-6.2, -6.98, 19.46], [-2.88, -0.8, 19.49], [-3.49, 7.23, 12.78], [-0.76, 6.51, 12.81], [4.86, 2.64, 12.81], [-0.3, 3.98, 12.82], [2.43, 3.21, 12.79], [1.69, 5.94, 12.81], [0.97, 8.36, 12.8], [-5.2, 5.41, 12.82], [0.41, 1.6, 12.81], [4.15, 5.05, 12.83], [-2.04, 2.17, 12.84], [-2.76, 4.82, 12.83], [-1.27, 5.12, 13.83], [-4.42, 8.4, 13.81], [-5.7, 4.0, 13.83], [-8.84, 7.29, 13.82], [3.8, 3.64, 14.05], [0.63, 6.92, 14.06], [-0.64, 2.57, 14.06], [-3.81, 5.83, 14.05], [-0.37, 8.11, 15.05], [-3.05, 8.75, 15.02], [-2.27, 6.13, 15.04], [2.78, 4.82, 15.04], [0.11, 5.46, 15.05], [0.9, 2.84, 15.03], [-4.81, 7.02, 15.02], [-7.47, 7.65, 15.03], [-6.69, 5.02, 15.04], [-1.65, 3.74, 15.05], [-4.32, 4.36, 15.04], [-3.53, 1.74, 15.04], [-1.9, 7.67, 15.92], [1.26, 4.38, 15.93], [-6.32, 6.56, 15.92], [-3.16, 3.28, 15.93], [-1.27, 5.11, 16.39], [-4.42, 8.39, 16.38], [-5.69, 4.01, 16.39], [-8.85, 7.29, 16.39], [-2.78, 4.63, 17.25], [-0.1, 4.04, 17.25], [-0.92, 6.65, 17.26], [-5.94, 7.91, 17.23], [-3.26, 7.32, 17.24], [2.24, 3.37, 17.24], [1.65, 5.73, 17.26], [-4.53, 2.94, 17.25], [-5.35, 5.55, 17.25], [-1.5, 9.01, 17.25], [-7.69, 6.22, 17.26], [-2.19, 2.27, 17.25], [-0.63, 2.55, 18.13], [-3.8, 5.84, 18.12], [3.79, 3.64, 18.12], [0.63, 6.93, 18.14], [-1.9, 7.66, 18.59], [1.27, 4.37, 18.59], [-6.32, 6.57, 18.59], [-3.16, 3.28, 18.58], [0.23, 5.56, 19.49], [-2.4, 6.15, 19.46], [-1.61, 3.58, 19.46], [-2.94, 8.86, 19.43], [0.75, 2.87, 19.43], [-4.76, 6.87, 19.43], [-4.2, 4.47, 19.46], [-6.84, 5.08, 19.49], [2.82, 4.7, 19.46], [-7.38, 7.75, 19.45], [-3.68, 1.78, 19.46], [-0.35, 7.96, 19.49], [1.87, -14.22, 1.07], [-8.22, -14.24, 0.88], [-9.48, -12.07, 1.06], [-4.43, -16.39, 1.05], [-5.71, -14.24, 1.06], [-6.95, -12.08, 1.07], [-1.93, -16.45, 1.05], [-3.12, -14.26, 1.05], [-4.41, -12.06, 1.14], [-5.7, -9.87, 1.14], [-0.62, -14.22, 1.06], [-1.87, -12.03, 1.07], [-3.16, -9.84, 1.14], [-5.7, -17.13, 3.15], [-6.97, -14.95, 3.12], [-8.23, -12.8, 3.12], [-9.5, -10.59, 3.11], [-4.42, -14.95, 3.11], [-5.7, -12.78, 3.16], [-6.97, -10.6, 3.15], [-1.88, -14.98, 3.11], [-3.14, -12.79, 3.14], [-4.43, -10.59, 3.19], [0.64, -14.96, 3.15], [-0.61, -12.78, 3.1], [-1.9, -10.6, 3.15], [-6.97, -13.5, 5.22], [-8.23, -11.32, 5.19], [-3.16, -15.69, 5.16], [-4.44, -13.5, 5.19], [-5.71, -11.31, 5.23], [-0.62, -15.69, 5.18], [-1.88, -13.51, 5.18], [-3.16, -11.33, 5.22], [-4.42, -9.12, 5.22], [0.65, -13.49, 5.2], [-9.48, -13.53, 5.22], [-10.75, -11.32, 5.18], [-5.69, -15.68, 5.2], [-5.7, -14.21, 7.28], [-6.98, -12.02, 7.3], [-8.21, -9.83, 7.23], [-3.18, -14.23, 7.2], [-4.47, -12.04, 7.28], [-5.68, -9.83, 7.28], [-0.6, -14.21, 7.25], [-1.92, -12.07, 7.28], [-3.16, -9.89, 7.28], [-6.91, -16.42, 7.32], [-8.21, -14.24, 7.32], [-9.49, -12.08, 7.25], [-4.41, -16.45, 7.21], [-4.42, -15.07, 9.24], [-5.76, -12.78, 9.4], [-6.93, -10.45, 9.33], [-1.94, -14.85, 9.23], [-3.32, -12.81, 9.32], [-4.44, -10.6, 9.39], [0.65, -14.89, 9.37], [-0.68, -12.72, 9.35], [-10.79, -12.85, 9.28], [-11.93, -10.69, 9.31], [-6.9, -14.98, 9.4], [-8.18, -12.79, 9.36], [-9.37, -10.62, 9.26], [-7.89, -8.96, 11.46], [-4.3, -14.45, 11.49], [-4.73, -12.1, 11.47], [-2.24, -12.89, 11.41], [-3.02, -10.1, 11.44], [-5.55, -9.62, 11.42], [0.26, -13.48, 11.43], [-9.57, -12.88, 11.31], [-10.13, -10.49, 11.46], [-6.26, -16.33, 11.4], [-7.43, -11.46, 11.4], [4.39, -5.46, 1.07], [-5.69, -5.48, 0.87], [-6.95, -3.31, 1.06], [-1.9, -7.63, 1.05], [-3.18, -5.48, 1.06], [-4.42, -3.32, 1.07], [0.6, -7.7, 1.06], [-0.59, -5.5, 1.05], [-1.88, -3.3, 1.14], [-3.17, -1.11, 1.14], [1.91, -5.47, 1.06], [0.66, -3.28, 1.07], [-0.63, -1.08, 1.14], [-3.17, -8.38, 3.14], [-4.44, -6.19, 3.11], [-5.7, -4.04, 3.11], [-6.97, -1.84, 3.11], [-1.89, -6.19, 3.11], [-3.17, -4.02, 3.15], [-4.44, -1.85, 3.15], [0.64, -6.22, 3.12], [-0.61, -4.03, 3.15], [-1.89, -1.83, 3.19], [3.17, -6.2, 3.16], [1.92, -4.02, 3.12], [0.64, -1.84, 3.16], [-4.44, -4.74, 5.2], [-5.7, -2.56, 5.18], [-0.64, -6.94, 5.16], [-1.91, -4.74, 5.19], [-3.17, -2.55, 5.22], [1.91, -6.93, 5.2], [0.65, -4.76, 5.2], [-0.63, -2.58, 5.22], [-1.88, -0.36, 5.21], [3.17, -4.74, 5.23], [-6.96, -4.76, 5.2], [-8.22, -2.57, 5.19], [-3.16, -6.92, 5.18], [-3.19, -5.46, 7.26], [-4.44, -3.25, 7.28], [-5.67, -1.07, 7.21], [-0.67, -5.48, 7.22], [-1.93, -3.28, 7.28], [-3.14, -1.06, 7.27], [1.92, -5.46, 7.31], [0.62, -3.34, 7.29], [-0.63, -1.12, 7.25], [-4.4, -7.67, 7.28], [-5.7, -5.48, 7.28], [-6.95, -3.31, 7.26], [-1.89, -7.69, 7.21], [-1.97, -6.31, 9.24], [-3.23, -4.03, 9.37], [-4.38, -1.68, 9.32], [0.56, -6.08, 9.26], [-0.78, -4.05, 9.35], [-1.93, -1.82, 9.37], [3.21, -6.1, 9.43], [1.92, -3.97, 9.47], [-8.18, -4.06, 9.36], [-9.36, -1.92, 9.34], [-4.45, -6.26, 9.35], [-5.64, -4.01, 9.34], [-6.82, -1.83, 9.25], [-5.42, -0.16, 11.46], [-1.58, -5.65, 11.45], [-2.17, -3.29, 11.43], [0.39, -4.09, 11.41], [-0.55, -1.27, 11.4], [-3.08, -0.85, 11.43], [3.54, -3.38, 11.6], [-6.77, -4.47, 11.42], [-7.62, -1.82, 11.45], [-3.57, -7.52, 11.4], [-4.27, -5.05, 11.42], [-5.0, -2.62, 11.4], [6.92, 3.29, 1.07], [-3.16, 3.28, 0.87], [-4.42, 5.45, 1.06], [0.63, 1.13, 1.05], [-0.65, 3.28, 1.06], [-1.9, 5.44, 1.07], [3.13, 1.06, 1.05], [1.94, 3.26, 1.05], [0.65, 5.46, 1.14], [-0.65, 7.65, 1.14], [4.44, 3.29, 1.06], [3.19, 5.48, 1.07], [1.89, 7.68, 1.14], [-0.64, 0.39, 3.14], [-1.91, 2.57, 3.11], [-3.17, 4.72, 3.11], [-4.44, 6.92, 3.12], [0.64, 2.57, 3.12], [-0.64, 4.75, 3.16], [-1.92, 6.92, 3.15], [3.17, 2.54, 3.12], [1.92, 4.73, 3.15], [0.63, 6.93, 3.19], [5.69, 2.55, 3.15], [4.45, 4.74, 3.11], [3.16, 6.92, 3.15], [-1.91, 4.03, 5.21], [-3.18, 6.2, 5.19], [1.9, 1.82, 5.16], [0.62, 4.03, 5.2], [-0.65, 6.22, 5.23], [4.43, 1.82, 5.2], [3.17, 4.0, 5.19], [1.89, 6.19, 5.22], [0.65, 8.4, 5.23], [5.7, 4.02, 5.2], [-4.43, 4.0, 5.2], [-5.7, 6.19, 5.19], [-0.63, 1.85, 5.19], [-0.66, 3.31, 7.27], [-1.92, 5.52, 7.3], [-3.15, 7.7, 7.22], [1.86, 3.29, 7.22], [0.59, 5.5, 7.29], [-0.61, 7.7, 7.29], [4.44, 3.3, 7.27], [3.14, 5.45, 7.29], [1.91, 7.64, 7.29], [-1.87, 1.1, 7.28], [-3.16, 3.3, 7.29], [-4.43, 5.45, 7.26], [0.64, 1.07, 7.22], [0.57, 2.44, 9.26], [-0.71, 4.76, 9.38], [-1.85, 7.13, 9.34], [3.08, 2.66, 9.26], [1.74, 4.72, 9.33], [0.62, 6.96, 9.4], [5.7, 2.61, 9.37], [4.38, 4.78, 9.35], [-5.66, 4.7, 9.37], [-6.86, 6.82, 9.32], [-1.92, 2.52, 9.34], [-3.12, 4.78, 9.35], [-4.31, 6.95, 9.24], [-2.78, 8.68, 11.49], [0.9, 3.12, 11.47], [0.34, 5.49, 11.44], [2.86, 4.64, 11.4], [2.05, 7.4, 11.43], [-0.51, 7.96, 11.48], [5.35, 4.03, 11.42], [-4.26, 4.29, 11.42], [-5.04, 6.9, 11.46], [-1.08, 1.26, 11.39], [-1.76, 3.72, 11.43], [-2.45, 6.16, 11.41]]}, "notes_on_the_results": {"doubts": ["For the Cu vacancy, at the interface: in r²SCAN, the cell without the defect is magnetic, which may be an artefact.", "For the Cu vacancy, at the interface: the final single point at its lowest form is magnetic, which lowers it by 0.09 eV in r²SCAN, and it wasn't relaxed in that state.", "For the Cu vacancy, at the interface: the final single point at its highest point along [-101] is magnetic, which lowers it by 0.13 eV in r²SCAN, and it wasn't relaxed in that state.", "For the Cu vacancy, at the interface: the final single point at its highest point along [1-21] is magnetic, which lowers it by 0.13 eV in r²SCAN, and it wasn't relaxed in that state.", "For the Cu interstitial, at the interface: in r²SCAN, the cell without the defect is magnetic, which may be an artefact.", "For the Cu interstitial, at the interface: the final single point at its lowest form is magnetic, which lowers it by 0.06 eV in r²SCAN, and it wasn't relaxed in that state.", "For the Cu interstitial, at the interface: the final single point at its highest point along [-101] is magnetic, which lowers it by 0.10 eV in r²SCAN, and it wasn't relaxed in that state.", "For the Cu interstitial, at the interface: the final single point at its highest point along [1-21] is magnetic, which lowers it by 0.10 eV in r²SCAN, and it wasn't relaxed in that state."]}, "run_times": ["search for forms and paths on the learned potential PET-MAD, 2 runs (545 to 547 atoms): 3,047 to 36,102 s each on 60 vCPUs (AMD EPYC, Intel Xeon).", "r²SCAN relaxations of forms, paths and saddles in the DFT code, 37 runs (545 to 547 atoms): 301 to 4,705 s each on 60 vCPUs (AMD EPYC, Intel Xeon).", "search for forms and paths on the learned potential PET-MAD, 15 runs (545 to 547 atoms): 5 to 4,569 s each on 32 vCPUs (AMD EPYC, Intel Xeon).", "r²SCAN single point, with a search for lower electronic states, in the DFT code, 21 runs (545 to 547 atoms): 579 to 983 s each on one H100.", "PBEsol stresses of the perfect crystal, for its lattice, in the DFT code (1 atoms): 4 s on 16 vCPUs (AMD EPYC).", "PBEsol single point, with a search for lower electronic states, in the DFT code, 5 runs (545 to 547 atoms): 161 to 306 s each on one H100.", "RPBE stresses of the perfect crystal, for its lattice, in the DFT code (1 atoms): 5 s on 16 vCPUs (AMD EPYC).", "RPBE single point, with a search for lower electronic states, in the DFT code, 5 runs (545 to 547 atoms): 309 to 457 s each on one H100.", "search for forms and paths on the learned potential PET-MAD, 7 runs (107 to 109 atoms): 2 to 1,938 s each on 8 vCPUs (AMD EPYC, Intel Xeon).", "r²SCAN relaxations of forms, paths and saddles in the DFT code, 5 runs (107 to 109 atoms): 61 to 797 s each on 8 vCPUs (AMD EPYC).", "r²SCAN single point, with a search for lower electronic states, in the DFT code, 3 runs (107 to 108 atoms): 441 to 621 s each on 16 vCPUs (AMD EPYC).", "PBEsol single point, with a search for lower electronic states, in the DFT code, 3 runs (107 to 108 atoms): 237 to 329 s each on 16 vCPUs (AMD EPYC, Intel Xeon).", "RPBE single point, with a search for lower electronic states, in the DFT code, 3 runs (107 to 108 atoms): 248 to 298 s each on 16 vCPUs (AMD EPYC).", "r²SCAN single point, with a search for lower electronic states, in the DFT code, 2 runs (109 atoms): 36 to 39 s each on one H200.", "PBEsol single point, with a search for lower electronic states, in the DFT code, 2 runs (109 atoms): 23 to 24 s each on one H200.", "RPBE single point, with a search for lower electronic states, in the DFT code, 2 runs (109 atoms): 26 to 27 s each on one H200."]}